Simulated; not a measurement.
{"formula": "CaLa3VO8", "space_group": "Cmcm", "property": "effective masses", "method": {"name": "r²SCAN without spin–orbit coupling or phonons, as the bare bands' conductivity masses, averaged over each edge's carriers at 300 K", "program": "The DFT code and BoltzTraP2 26.3.1"}, "notes": ["A carrier's mass is the harmonic mean over directions.", "The distance to the next band is the least at one k-point, among the states within 0.1 eV of the edge.", "Values are capped at 50 mₑ. A heavier mass is only rough, and the interpolation's noise can make it far too light.", "Coordinates of k are in the reciprocal axes of the conventional cell.", "The remaining notes are on the crystal's structure and ground state.", "In our tests on thirteen oxides of pentavalent V, the gap in r²SCAN was from 13% narrower than the measured one to 30% wider, and more often wider."], "caution": "Some of these results are doubtful; see the notes after them.", "structure": {"cell": {"a": 5.937, "b": 18.088, "c": 7.614}, "sites": [["Ca", "4c", 0, 0.2139, 0.25], ["La", "4c", 0, 0.0158, 0.25], ["La", "8f", 0, 0.3954, 0.5136], ["V", "4c", 0, 0.8028, 0.25], ["O", "8e", 0.2573, 0, 0], ["O", "8f", 0, 0.2485, 0.5626], ["O", "8g", 0.2439, 0.8554, 0.25], ["O", "8g", 0.2453, 0.1221, 0.25]], "relaxed_in": "r²SCAN", "starting_structure": "a guess, made by putting other elements into another crystal's structure, and relaxing or resizing it with learned potentials"}, "values": {"electron_mass_mₑ": 5.4, "electron_masses_by_direction_mₑ": {"along a": 2.6, "along c": 6.3, "along b": "over 50"}, "electron_density_of_states_mass_mₑ": 6.8, "effective_density_of_conduction_states_at_300_K_per_cm3": 4.4e+20, "conduction_bottom_at": "Γ", "distance_to_the_next_conduction_band_eV": 0.0, "hole_mass_mₑ": 2.5, "hole_masses_by_direction_mₑ": {"along a": 0.99, "along c": 5.7, "along b": "over 50"}, "hole_density_of_states_mass_mₑ": 6.4, "effective_density_of_valence_states_at_300_K_per_cm3": 4e+20, "valence_top_at": "near k = (0, 1, 0.23)", "distance_to_the_next_valence_band_eV": 0.0}, "ground_state": {"method": "r²SCAN", "program": "dft", "energy_above_hull_meV_per_atom": 0, "magnetic_order": "none"}, "notes_on_the_results": {"notes": ["Electrons, whose edge lies at Γ: 2.58 mₑ along a, 6.32 along c and 83 along b, with a harmonic mean of 5.37. Their density-of-states mass, with all bands and valleys, is 6.78 mₑ. At the edge's own wavevector, the next band lies 0.03 eV higher. Among the states within 0.1 eV of the edge, that vertical distance falls to zero.", "Holes, whose edge lies at a point near k = (0, 1, 0.23): 0.99 mₑ along a, 5.67 along c and 350 along b, with a harmonic mean of 2.53. Their density-of-states mass, with all bands and valleys, is 6.35 mₑ. At the edge's own wavevector, the next band lies 0.19 eV lower. Among the states within 0.1 eV of the edge, that vertical distance falls to zero."], "on_the_method": {"known_error": "We have no test on bands as narrow as its electrons', whose masses depend strongly on the functional, and whose real carriers often hop as small polarons, while in our tests the holes' masses of nine semiconductors were 13% off HSE06's."}}, "run_times": {"this_property": ["r²SCAN single point with band energies, 5 runs (26 atoms, 24 k-points): from 12 s (bands at 34 k-points) to 70 s (bands at 320 k-points) on 16 vCPUs (AMD EPYC), summing to 3.0 min.", "r²SCAN single point with band energies (26 atoms, 24 k-points, bands at 2 k-points): 15 s on 4 vCPUs (AMD EPYC).", "BoltzTraP2, band interpolation and Boltzmann transport (26 atoms, 9 bands, 444 irreducible k-points): 6 s on 4 vCPUs (AMD EPYC).", "Together these used 50 vCPU-minutes."]}}